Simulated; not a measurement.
{"formula": "Au3(AsF6)2F6", "space_group": "P2_1/c", "property": "magnetic ground state among collinear orders", "method": {"name": "r²SCAN+rVV10", "program": "dft", "known_error": "On insulators without a U in our tests, it told rightly whether a magnet has a net moment or is an antiferromagnet in 124 of 135, missed measured ordered moments by 0.4 μB on average, and gave an order to 9 of 22 that really have none. Its competing phases and elements may have used any of our builds. Put on one zero, their energies agreed within 0.13 meV per atom in nine of ten, but about one magnetic run in fifty ended in another state."}, "notes": ["The moments are spins alone, and a site's is that within a sphere whose radius is about 0.4 of its atom's shortest bond.", "A label such as Au1 counts that element's sites, in the structure's order.", "The values with spin–orbit coupling rest on a further run, with no atom moved and the spins started along c. All the others leave it out.", "Without a U, the gap in r²SCAN+rVV10 of a compound with moments on an open d shell can be several times too narrow.", "With spin–orbit coupling a gap in r²SCAN+rVV10 is usually too narrow, so it needn't be nearer the real one than the gap without."], "caution": "Some of these results are doubtful; see the notes after them.", "values": {"magnetic_order": "antiferromagnetic", "kind_of_order_is_decided_in_this_method": true, "net_moment_μB_per_formula_unit": 0.0, "site_moments_μB": {"Au1": [0.55, -0.55], "F2": [0.07, -0.07], "F3": [0.07, -0.07]}, "with_spin_orbit": {"sizes_of_spin_moments_μB": {"Au": {"from": 0.01, "to": 0.52}}}, "without_it_on_the_same_k_points": {"sizes_of_spin_moments_μB": {"Au": {"from": 0.01, "to": 0.55}}}, "list_of_orders": [{"order": "spins opposed in all of the Au1–Au1 pairs at 6.41 Å and none at 8.67 Å", "energy_meV_per_magnetic_atom": -4.7}, {"order": "the ground state's order (spins opposed in all of the Au1–Au1 pairs at 6.41 Å and all at 8.67 Å)", "energy_meV_per_magnetic_atom": -4.7}, {"order": "spins opposed in half of the Au1–Au1 pairs at 6.41 Å and half at 8.67 Å", "energy_meV_per_magnetic_atom": -2.4}, {"order": "spins opposed in none of the Au1–Au1 pairs at 6.41 Å and all at 8.67 Å", "energy_meV_per_magnetic_atom": 0.0}, {"order": "parallel spins", "energy_meV_per_magnetic_atom": 0}]}, "structure": {"cell": {"a": 8.798, "b": 8.215, "c": 9.839, "beta": 119.98}, "sites": [["Au", "2a", 0, 0, 0], ["Au", "4e", 0.1706, 0.1617, 0.3755], ["As", "4e", 0.3619, 0.6253, 0.2245], ["F", "4e", 0.0996, 0.2184, 0.6901], ["F", "4e", 0.1421, 0.5316, 0.7505], ["F", "4e", 0.1989, 0.1371, 0.9928], ["F", "4e", 0.1863, 0.6263, 0.2576], ["F", "4e", 0.2146, 0.0267, 0.5592], ["F", "4e", 0.2546, 0.7293, 0.5808], ["F", "4e", 0.4439, 0.0419, 0.8415], ["F", "4e", 0.4774, 0.7363, 0.8686], ["F", "4e", 0.486, 0.105, 0.3349]], "relaxed_in": "r²SCAN+rVV10", "starting_structure": "a guess, made by putting other elements into another crystal's structure, and relaxing or resizing it with learned potentials"}, "ground_state": {"method": "r²SCAN+rVV10", "program": "dft", "energy_above_hull_meV_per_atom": 0}, "notes_on_the_results": {"notes": ["By their coarse meshes of k-points, the list's energies can be several meV off.", "Spins are opposed in all of the Au1–Au1 pairs at 6.41 Å and in none at 8.22 Å. The spins form alternating (001) layers, 4.3 Å apart. With its spins parallel, the net moment is 1.00 μB per formula unit, which counts the spin outside the spheres too.", "This is the lowest state found from six collinear starts. The list's distances and energies, per magnetic atom, are from rougher runs with fewer k-points, on the structure relaxed from parallel spins. With the two compared states relaxed and with the full k-points, this state lies 4.9 meV per magnetic atom below parallel spins. The list leaves out the state without moments, which lies at +247. The atoms that count as magnetic here are 1/3 of the Au.", "The ground state's band edges weren't searched for again with spin–orbit coupling, so its gap with that may be too wide."]}}